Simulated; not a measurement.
{"material": "P-4m2 AlInAs₂(112) [zincblende (110)] on F-43m InSb(110)", "family": "junctions of semiconductors and insulators", "design": {"substrate": "InSb", "film": "AlInAs2", "fit": 1}, "method": "One abrupt interface between two stoichiometric slabs in vacuum, at 0 K, with the film strained to the substrate. Indices are on the axes of each space group's standard setting. Each crystal was relaxed beforehand in r²SCAN+rVV10 in VASP. The learned potential PET-MAD ranked its faces and endings, and with D3 chose the arrangement, and but for magnetic metals and some other magnets set the film's thinning and inner displacements and each slab's far face, which DFT holds as they are. r²SCAN+rVV10 in our DFT code (PAW, 480 eV, dipole correction) relaxed up to 6 Å on each side of the interface, and the same atoms of each slab alone, for up to three pairs of endings. The values are those of the pair with the highest work of separation less the cost of its two cuts, which is the potential's less what the bare slabs gain in DFT. Band edges are those of the unstrained bulk crystals in HSE06, plus any spin–orbit shift from r²SCAN in VASP, lined up by the atoms' potentials in each slab's middle, and followed to the interface along any field there.", "check_against_measurements": {"summary": "The valence offsets were compared with published measurements on 103 pairs, whatever face was measured, and the conduction offsets on 40, many of them derived from measured gaps. They were 0.91 and 0.93 eV off (root mean square). Half of the valence offsets were within 0.38 eV, but 19 missed by over 1 eV, and the worst by 3.9 eV. Sorted afterwards, those with a face that is said to be made neutral by a partly filled plane, or with a warning of a field, did no better than predicting no change, and those with a gap of over 6 eV were about 1.2 eV off. The work and the dipole are unchecked. About a fifth of the library was added after this comparison: most of its magnets, ordered alloys and semimetals, every crystal of over 24 atoms, and those with Pr, Nd or a noble gas.", "properties": {"valence offset": {"bar": "missed, with a mean error in a change of 0.92 eV, against a bar of 0.35 and 1.76 for predicting no change", "least_change_taken_as_resolved": "0.95 eV"}, "conduction offset": {"bar": "missed, with a mean error in a change of 0.70 eV, against a bar of 0.35 and 1.42 for predicting no change", "least_change_taken_as_resolved": "0.95 eV"}}}, "known_limit": "Our DFT code often warns that a k-mesh, which is shifted off Γ, lacks the crystal's symmetry. For 107 bulk crystals with that warning, the HSE06 gaps were within 0.1 eV of VASP's. Its effect on the slabs is untested.", "warnings": ["AlInAs₂ is a small ordered cell, which stands for a crystal whose mixed atoms are usually disordered. Its gap and band edges may differ from a random one's by a few tenths of an eV.", "Nothing tests how far the two crystals would react in time, or whether this interface could be grown. Other faces, endings or oxygen contents can give very different values."], "caution": "Some of these results are doubtful; see the notes after them.", "substrate": {"formula": "InSb", "space_group": "F-43m", "lattice_lengths_A": [6.528, 6.528, 6.528], "face": "(110)", "cells_in_the_ending": 1, "outer_planes_before_relaxing": "InSb, InSb at 2.3 Å", "on_the_relaxed_bare_face": "each element's outermost atom lies at a depth of 0.0 Å for Sb and 0.8 Å for In", "hse06_gap_eV": 0.09, "r2scan_rvv10_gap_without_spin_orbit_coupling_eV": 0.09, "spin_orbit_coupling_included": true, "bare_ionisation_energy_eV": 4.59, "bare_electron_affinity_eV": 4.5}, "film": {"formula": "AlInAs2", "space_group": "P-4m2", "lattice_lengths_A": [4.14, 4.14, 5.898], "face": "(112)", "cells_in_the_ending": 1, "outer_planes_before_relaxing": "AlInAs₂, AlInAs₂ at 2.2 Å", "on_the_relaxed_bare_face": "each element's outermost atom lies at a depth of 0.0 Å for As, 0.8 Å for In and 0.9 Å for Al", "note": "The lattice lengths are the unstrained crystal's, and the bare levels the strained film's.", "hse06_gap_eV": 1.4, "r2scan_rvv10_gap_without_spin_orbit_coupling_eV": 1.22, "spin_orbit_coupling_included": true, "bare_ionisation_energy_eV": 5.22, "bare_electron_affinity_eV": 3.82}, "fit": "2 cells of AlInAs₂(112) on 3 of InSb(110), with [11-1] along [1-1-2], in 90.4 Å² and 148 atoms; the film is strained by −3.4% and −3.8% in the plane and +2.8% along its normal", "values": {"valence_offset_eV": -0.4, "conduction_offset_eV": 0.91, "work_of_separation_J_per_m2": 0.63, "shortest_distance_across_A": 2.65, "interface_dipole_eV": 0.23, "alignment": "straddling (type I), with the lower conduction edge in InSb and the higher valence edge in InSb"}, "standard_errors": {}, "definitions": {"valence_offset_eV": "The film's valence edge less the substrate's.", "conduction_offset_eV": "The film's conduction edge less the substrate's.", "work_of_separation_J_per_m2": "The energy to part the interface into two relaxed slabs, with the film still strained.", "shortest_distance_across_A": "The shortest distance between an atom of the substrate and one of the film.", "interface_dipole_eV": "How far joining raises the film's levels against the substrate's, from where a common vacuum level puts them."}, "search": ["the learned potential PET-MAD, with D3's dispersion, relaxed 32 placings, and has a work of separation of 0.64 J/m² for this one", "InSb ends, before relaxing and in one cell of its face, in InSb, InSb at 2.3 Å", "AlInAs₂ ends, before relaxing and in one cell of its face, in AlInAs₂, AlInAs₂ at 2.2 Å", "AlInAs₂'s indices are on its ordered cell's axes, and its (112) is the (110) face of its parent zincblende"], "other_endings": [], "bonding": "shortest distance across 2.65 Å (As–Sb, the film's atom first); contacts within 1.17 times their covalent radii and 0.7 Å of both atoms' shortest: As–Sb 1.1 per nm² at 2.65 Å, As–In 2.2 per nm² at 2.65–2.82 Å, Al–Sb 1.1 per nm² at 2.73 Å, In–In 1.1 per nm² at 2.77 Å, In–Sb 1.1 per nm² at 2.83 Å", "structure": {"cell_A": [[4.616, 6.528, 0.0], [-9.231, 6.528, 0.0], [0.0, 0.0, 60.48]], "symbols": "In Sb In Sb In Sb In Sb In Sb In Sb In Sb In Sb In Sb In Sb In Sb In Sb In Sb In Sb In Sb In Sb In Sb In Sb In Sb In Sb In Sb In Sb In Sb In Sb In Sb In Sb In Sb In Sb In Sb In Sb As In Al As As In Al As As In Al As As In Al As As In Al As As In Al As As In Al As As In Al As As In Al As As In Al As As In Al As As In Al As As In Al As As In Al As As In Al As As In Al As As In Al As As In Al As As In Al As As In Al As As In Al As As In Al As", "substrate_atoms": 60, "positions_from_the_learned_potential_A": [[-2.31, 10.26, 8.49], [-4.62, 11.63, 7.68], [-4.61, 6.47, 10.18], [-2.3, 8.11, 10.27], [-2.31, 9.79, 12.55], [-4.62, 11.42, 12.55], [-4.62, 6.53, 14.85], [-2.31, 8.16, 14.85], [-2.31, 9.79, 17.16], [-4.62, 11.42, 17.16], [-4.62, 6.53, 19.47], [-2.31, 8.16, 19.47], [-2.31, 9.79, 21.78], [-4.62, 11.42, 21.78], [-4.62, 6.53, 24.08], [-2.31, 8.16, 24.08], [-2.36, 9.79, 26.35], [-4.59, 11.44, 26.37], [-4.59, 6.24, 28.54], [-2.66, 8.32, 28.72], [2.3, 3.73, 8.49], [0.0, 5.1, 7.68], [-4.61, 13.0, 10.18], [-6.92, 8.11, 10.27], [2.31, 3.26, 12.55], [-0.0, 4.9, 12.55], [0.0, 0.0, 14.85], [-6.92, 8.16, 14.85], [-6.92, 9.79, 17.16], [-0.0, 4.9, 17.16], [0.0, 0.0, 19.47], [-6.92, 8.16, 19.47], [2.31, 3.26, 21.78], [-0.0, 4.9, 21.78], [0.0, 0.0, 24.08], [-6.92, 8.16, 24.08], [2.25, 3.44, 26.33], [-0.08, 5.02, 26.49], [-9.02, 6.45, 28.72], [-6.79, 8.14, 28.46], [-2.31, 3.73, 8.49], [-4.62, 5.1, 7.68], [0.01, 6.47, 10.18], [2.31, 8.11, 10.27], [-2.31, 3.26, 12.55], [-4.62, 4.9, 12.55], [0.0, 6.53, 14.85], [-2.31, 1.63, 14.85], [-2.31, 3.26, 17.16], [-4.62, 4.9, 17.16], [0.0, 6.53, 19.47], [2.31, 8.16, 19.47], [-2.31, 3.26, 21.78], [-4.62, 4.9, 21.78], [0.0, 6.53, 24.08], [-2.31, 1.63, 24.08], [-2.21, 3.2, 26.4], [-4.57, 4.71, 26.25], [-0.27, 6.86, 28.73], [2.46, 7.92, 28.59], [-6.37, 8.5, 52.8], [0.44, 6.27, 51.97], [-6.58, 6.27, 51.96], [-4.14, 12.02, 52.59], [-0.52, 1.92, 50.36], [-7.29, 9.25, 50.43], [4.21, 6.04, 50.36], [1.92, 5.29, 50.12], [-3.96, 11.73, 48.28], [-1.53, 2.78, 48.13], [0.72, 6.05, 48.12], [-6.21, 8.61, 48.09], [1.83, 5.2, 46.12], [4.26, 6.03, 46.02], [1.91, 2.79, 46.02], [-0.39, 2.07, 45.92], [-6.24, 8.47, 43.99], [-3.81, 9.3, 43.89], [-1.54, 2.8, 43.88], [-3.84, 11.87, 43.79], [-0.46, 1.96, 41.85], [1.97, 2.79, 41.75], [4.24, 6.08, 41.75], [1.94, 5.35, 41.65], [-3.91, 11.76, 39.71], [-1.48, 2.8, 39.61], [-3.83, 9.35, 39.61], [-6.13, 8.63, 39.51], [1.87, 5.25, 37.58], [4.29, 6.08, 37.48], [1.95, 2.84, 37.48], [-0.35, 2.11, 37.38], [-6.31, 8.57, 35.38], [0.86, 6.05, 35.37], [-1.49, 2.84, 35.32], [-3.78, 11.9, 35.24], [-0.5, 1.99, 33.21], [1.92, 2.8, 33.05], [-4.82, 12.65, 33.15], [2.12, 5.36, 33.18], [-3.82, 11.82, 31.04], [-1.78, 2.75, 31.04], [0.53, 6.46, 31.79], [-6.0, 8.47, 30.97], [-1.75, 5.23, 52.8], [-4.18, 9.54, 51.97], [-1.97, 3.01, 51.96], [0.48, 8.76, 52.59], [-5.13, 5.19, 50.36], [-2.68, 5.98, 50.43], [-0.41, 9.3, 50.36], [-2.7, 8.55, 50.12], [0.66, 8.47, 48.28], [-6.14, 6.04, 48.13], [-3.89, 9.31, 48.12], [-1.59, 5.35, 48.09], [-2.78, 8.46, 46.12], [-0.36, 9.29, 46.02], [-2.7, 6.05, 46.02], [-5.0, 5.33, 45.92], [-1.62, 5.21, 43.99], [0.81, 6.04, 43.89], [-6.16, 6.06, 43.88], [0.77, 8.61, 43.79], [-5.07, 5.22, 41.85], [-2.65, 6.05, 41.75], [-0.38, 9.34, 41.75], [-2.68, 8.62, 41.65], [0.7, 8.5, 39.71], [-6.1, 6.07, 39.61], [0.78, 6.09, 39.61], [-1.52, 5.37, 39.51], [-2.75, 8.51, 37.58], [-0.32, 9.34, 37.48], [-2.67, 6.1, 37.48], [-4.97, 5.38, 37.38], [-1.59, 5.26, 35.4], [-3.86, 9.33, 35.36], [-6.13, 6.17, 35.38], [0.83, 8.61, 35.3], [-5.02, 5.29, 33.4], [-2.58, 6.1, 33.1], [-0.45, 9.43, 33.41], [-2.74, 8.68, 33.12], [0.3, 8.77, 31.25], [-5.83, 5.77, 30.99], [-3.74, 9.4, 30.98], [-1.34, 5.32, 30.83]], "relaxed_positions_A": [[-2.31, 10.26, 8.49], [-4.62, 11.63, 7.68], [-4.61, 6.47, 10.18], [-2.3, 8.11, 10.27], [-2.31, 9.79, 12.55], [-4.62, 11.42, 12.55], [-4.62, 6.53, 14.85], [-2.31, 8.16, 14.85], [-2.31, 9.79, 17.16], [-4.62, 11.42, 17.16], [-4.62, 6.53, 19.47], [-2.31, 8.16, 19.47], [-2.31, 9.79, 21.78], [-4.62, 11.42, 21.78], [-4.62, 6.53, 24.08], [-2.31, 8.16, 24.08], [-2.36, 9.77, 26.35], [-4.59, 11.44, 26.35], [-4.61, 6.23, 28.56], [-2.67, 8.31, 28.72], [2.3, 3.73, 8.49], [0.0, 5.1, 7.68], [-4.61, 13.0, 10.18], [-6.92, 8.11, 10.27], [2.31, 3.26, 12.55], [0.0, 4.9, 12.55], [0.0, 0.0, 14.85], [-6.92, 8.16, 14.85], [-6.92, 9.79, 17.16], [0.0, 4.9, 17.16], [0.0, 0.0, 19.47], [-6.92, 8.16, 19.47], [2.31, 3.26, 21.78], [0.0, 4.9, 21.78], [0.0, 0.0, 24.08], [-6.92, 8.16, 24.08], [2.25, 3.45, 26.32], [-0.07, 5.06, 26.51], [-9.04, 6.41, 28.72], [-6.82, 8.15, 28.48], [-2.31, 3.73, 8.49], [-4.62, 5.1, 7.68], [0.01, 6.47, 10.18], [2.31, 8.11, 10.27], [-2.31, 3.26, 12.55], [-4.62, 4.9, 12.55], [0.0, 6.53, 14.85], [-2.31, 1.63, 14.85], [-2.31, 3.26, 17.16], [-4.62, 4.9, 17.16], [0.0, 6.53, 19.47], [2.31, 8.16, 19.47], [-2.31, 3.26, 21.78], [-4.62, 4.9, 21.78], [0.0, 6.53, 24.08], [-2.31, 1.63, 24.08], [-2.19, 3.21, 26.38], [-4.58, 4.71, 26.25], [-0.25, 6.92, 28.78], [2.48, 7.95, 28.58], [-6.36, 8.5, 52.83], [0.44, 6.28, 52.0], [-6.58, 6.28, 51.98], [-4.13, 12.03, 52.61], [-0.51, 1.93, 50.39], [-7.29, 9.25, 50.45], [4.22, 6.04, 50.38], [1.92, 5.29, 50.15], [-3.95, 11.74, 48.3], [-1.52, 2.78, 48.15], [0.73, 6.06, 48.15], [-6.2, 8.62, 48.12], [1.84, 5.2, 46.15], [4.27, 6.03, 46.05], [1.92, 2.79, 46.04], [-0.38, 2.07, 45.95], [-6.23, 8.48, 44.01], [-3.8, 9.31, 43.91], [-1.53, 2.81, 43.91], [-3.83, 11.87, 43.81], [-0.45, 1.96, 41.87], [1.98, 2.8, 41.78], [4.24, 6.08, 41.77], [1.94, 5.36, 41.67], [-3.9, 11.77, 39.74], [-1.48, 2.81, 39.64], [-3.83, 9.36, 39.64], [-6.13, 8.64, 39.54], [1.87, 5.25, 37.6], [4.3, 6.08, 37.5], [1.95, 2.84, 37.5], [-0.35, 2.12, 37.4], [-6.31, 8.57, 35.4], [0.85, 6.04, 35.39], [-1.49, 2.85, 35.34], [-3.77, 11.9, 35.26], [-0.51, 1.99, 33.22], [1.91, 2.8, 33.07], [-4.81, 12.65, 33.17], [2.14, 5.35, 33.21], [-3.83, 11.82, 31.04], [-1.77, 2.77, 31.04], [0.56, 6.45, 31.82], [-6.0, 8.47, 30.98], [-1.75, 5.24, 52.83], [-4.17, 9.54, 52.0], [-1.96, 3.01, 51.98], [0.48, 8.77, 52.61], [-5.12, 5.19, 50.39], [-2.67, 5.99, 50.45], [-0.4, 9.31, 50.38], [-2.69, 8.56, 50.15], [0.67, 8.47, 48.3], [-6.14, 6.05, 48.15], [-3.89, 9.32, 48.15], [-1.58, 5.35, 48.12], [-2.78, 8.47, 46.15], [-0.35, 9.3, 46.05], [-2.7, 6.06, 46.04], [-5.0, 5.34, 45.95], [-1.61, 5.22, 44.01], [0.81, 6.05, 43.91], [-6.15, 6.07, 43.91], [0.78, 8.61, 43.81], [-5.07, 5.23, 41.87], [-2.64, 6.06, 41.78], [-0.37, 9.35, 41.77], [-2.67, 8.62, 41.67], [0.71, 8.5, 39.74], [-6.09, 6.07, 39.64], [0.79, 6.09, 39.64], [-1.51, 5.37, 39.54], [-2.74, 8.52, 37.6], [-0.31, 9.35, 37.5], [-2.66, 6.11, 37.5], [-4.96, 5.38, 37.4], [-1.59, 5.27, 35.41], [-3.87, 9.33, 35.39], [-6.11, 6.17, 35.39], [0.83, 8.61, 35.32], [-5.02, 5.28, 33.41], [-2.59, 6.1, 33.11], [-0.46, 9.4, 33.42], [-2.76, 8.67, 33.14], [0.32, 8.76, 31.26], [-5.83, 5.77, 31.0], [-3.74, 9.4, 30.99], [-1.33, 5.33, 30.85]], "largest_force_eV_per_A": 0.021}, "notes_on_the_results": {"warnings": ["r²SCAN inverts InSb's bands, at least with spin–orbit coupling, so its shifts are those of its p and s levels at Γ, which were told apart once beforehand. Its edges are less sure for that."]}, "run_times": ["structure search with the learned potential PET-MAD and D3 (148 atoms): 207 s on 16 vCPUs (AMD EPYC).", "r²SCAN+rVV10 potentials and edges of a bulk crystal in our DFT code, 2 runs (2 to 4 atoms): 4 to 5 s each on 16 vCPUs (AMD EPYC).", "HSE06 band edges of a bulk crystal in our DFT code, 2 runs (2 to 4 atoms): 6 to 7 s each on 16 vCPUs (AMD EPYC).", "r²SCAN+rVV10 relaxation of a slab in our DFT code, 3 runs (60 to 148 atoms): 98 to 237 s each on 16 vCPUs (AMD EPYC, Intel Xeon).", "r²SCAN+rVV10 single point of a slab in our DFT code, 3 runs (60 to 148 atoms): 34 to 234 s each on 16 vCPUs (AMD EPYC)."]}